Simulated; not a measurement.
{"formula": "AlCm3TiS7", "space_group": "P6_3", "property": "orbital make-up of the electronic states", "method": {"name": "r²SCAN, with Löwdin's projections of the states", "program": "our DFT code", "known_error": "In our tests on 61 crystals, our DFT code and VASP agreed within 0.05 eV on a centre and 1 point on a share nine times in ten, but another choice of orbitals often changes a share by 10 to 60% of itself, and typically moves a centre by 0.1 eV, or by 0.3 for an early metal's d and 0.7 for a metal's p."}, "notes": ["Our DFT code projects the states on free atoms' orbitals, made orthogonal by Löwdin's method, and our own script averages over energy, so counts and shares are approximate.", "A shell's centre is the mean energy of the middle 80% of its filled states, over all its element's atoms, and its marks are the means around their 10% and 90% points. Its count includes its share of the bonds, so a formally empty shell has one too.", "Energies are from the valence-band top, and states are counted down to −12 eV, or −17 for Al 3p, Cm 6d, Ti 3d and S 3p. A shell may have gaps between its marks, so its centre is a mean and needn't be a level. Weight in a distant band can pull a mark far out, and the centre too.", "In reality the 5f states of Cm are much changed by spin–orbit coupling and by correlation, which are left out, so their figures are only a rough guide.", "The shares of the highest filled and the lowest empty state are means over any states that are degenerate with them. Those within 0.3 eV can differ, since a flatter band nearby can outweigh that state.", "The rest of the states lies in shells that aren't named, such as most elements' outer s, or in no orbital, as between the atoms. Most metals' empty p shells aren't projected on, so their neighbours' counts and shares take in part of that weight.", "The d shell of Cm is wide enough to take in part of the neighbours' states, so its weight in the filled states can be too high.", "The remaining notes are on the crystal's structure and ground state.", "Nearly all the compounds of Cm from which the hull is built are copies of like elements' compounds, so a missing competing phase is likelier than usual.", "r²SCAN can choose the wrong magnetic order, or give one to a crystal that really has none."], "caution": "The crystal's structure or ground state is in some doubt; see the notes after the results.", "structure": {"cell": {"a": 9.768, "c": 6.263}, "sites": [["Al", "2b", "1/3", "2/3", 0], ["Cm", "6c", 0.1547, 0.3791, 0.5758], ["Ti", "2a", 0, 0, 0.4094], ["S", "2b", "1/3", "2/3", 0.3571], ["S", "6c", 0.0999, 0.2347, 0.1626], ["S", "6c", 0.0929, 0.5698, 0.8516]], "relaxed_in": "r²SCAN", "starting_structure": "a guess, made by putting other elements into another crystal's structure, with its cell estimated from like compounds, by learned potentials and a fit to DFT's volumes"}, "values": {"filled_shells": {"Al 3p": {"electrons_per_atom": 1.6, "centre_eV": null, "lower_mark_eV": null, "upper_mark_eV": -3.4}, "Cm 6d": {"electrons_per_atom": 1.8, "centre_eV": null, "lower_mark_eV": null, "upper_mark_eV": -2.5}, "Cm 5f": {"electrons_per_atom": 7.2, "centre_eV": -3.93, "lower_mark_eV": -4.4, "upper_mark_eV": -3.1}, "Ti 3d": {"electrons_per_atom": 2.8, "centre_eV": -2.11, "lower_mark_eV": -6.8, "upper_mark_eV": -0.1}, "S 3p": {"electrons_per_atom": 4.7, "centre_eV": -3.91, "lower_mark_eV": -5.7, "upper_mark_eV": -2.4}}, "shares_within_0.3_eV_of_the_valence_band_top_percent": {"Ti 3d": 69, "Cm 6d": 10, "S 3p": 9, "Cm 5f": 8, "the rest": 3}, "shares_within_0.3_eV_of_the_conduction_band_bottom_percent": {"Ti 3d": 61, "Cm 6d": 12, "S 3p": 12, "Cm 5f": 10, "the rest": 5}, "shares_of_the_highest_filled_state_percent": {"Ti 3d": 62, "S 3p": 13, "Cm 6d": 11, "Cm 5f": 10, "the rest": 4}, "shares_of_the_lowest_empty_state_percent": {"Ti 3d": 61, "Cm 6d": 15, "S 3p": 12, "Cm 5f": 7, "the rest": 5}, "other_spins_edge_below_the_valence_band_top_eV": 1.63, "other_spins_edge_above_the_conduction_band_bottom_eV": 0.16, "top_and_bottom_have_opposite_spins": false}, "ground_state": {"method": "r²SCAN", "program": "our DFT code", "energy_above_hull_meV_per_atom": 11, "magnetic_order": "ferrimagnetic", "kind_of_order_is_decided_in_this_method": false}, "notes_on_the_results": {"notes": ["Part of Al 3p lies far down, among the s bands, which pull its lower mark down to −13.7 eV, and can pull its centre too, which comes out at −8.00 eV, so neither is given as a value.", "Part of Cm 6d lies far down, among the s bands, which pull its lower mark down to −13.7 eV, and can pull its centre too, which comes out at −5.52 eV, so neither is given as a value.", "The remaining notes are on the crystal's structure and ground state.", "The magnetic order is undecided, since the lowest states are too close to rank with confidence.", "The magnetic order is in doubt, since the runs that ranked the orders may have filled the orbitals differently.", "In its magnetic order, a distortion strains the crystal by up to 0.5% and shifts atoms by up to 0.05 Å, which is averaged out in the structure that is given.", "Calculated moments can open a gap as narrow as this crystal's in one that is really a metal, as r²SCAN's do in TaSe₂, though a real gap may also be wider."]}, "run_times": {"this_property": ["Our DFT code, r²SCAN single point with density of states (24 atoms, 80 k-points, 441-point k-mesh for the density of states, spin-polarised): 11 min on 16 vCPUs (Intel Xeon)."]}}